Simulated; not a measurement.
{"property": "how strain changes a point defect's energies", "host": "zinc-blende ZnS", "formula": "ZnS", "defect": "a vacancy of S", "symbol": "v_S", "method": "Plane-wave PAW DFT, in a supercell of 256 sites with one k-point away from Γ, Gaussian smearing of 0.01 eV and no symmetry, at 0 K and without vibrations, dispersion or spin–orbit coupling. Each charge starts from its own lowest site, structure and spin, which a search of many sites, rebonded shapes and random moves had found in r²SCAN and HSE06, without strain and with an older build. Other low shapes or spins were tried again here, and any that came lower was taken. HSE06 relaxed the atoms to 0.005 eV/Å without strain, and to 0.01 at each strain of the series. DD-r²SCAN and r²SCAN each moved the atoms again, without strain. Each method has its own lattice and elastic constants, and its cutoff's middle is 390 eV in HSE06, 450 eV in DD-r²SCAN and 450 eV in r²SCAN. DD-r²SCAN is a dielectric-dependent global hybrid on r²SCAN, whose 18.4% of exact exchange is the inverse of r²SCAN's optical permittivity. G₀W₀ gives only the slope of the host's gap, on r²SCAN's orbitals and lattice and among 6×6×6 k-points. Each relaxed cell was searched for lower electronic states, with an open shell's net spin held. A strained one starts from the unstrained structure and magnetic order, so another form may come lower under strain. Dipoles come from the stress less the perfect supercell's, averaged over the defect's own symmetry. Charged formation energies have Kumagai and Oba's correction, with r²SCAN's static permittivity and its slope in the strain. Their dipoles take the band edge's own slope, in place of the program's estimated offset.", "known_error": "Against measurements, and as a share of their mean size, HSE06 missed the volumes of 12 dopants in Si, Ge, GaAs and diamond by 20% on average, the pressure shifts of 16 levels in Si, Ge, GaAs and InP by 19%, and the traceless dipoles of 6 defects in Si and diamond by 26%, with every clear sign right. Most of those levels' shifts are largely the band's own. No other host was checked, and so no oxide or nitride.", "definitions": "Strain and stress are positive in tension. The conventional cell's a lies along x and its b in the plane of x and y, and tensors are listed as xx, yy, zz, yz, xz and xy. The elastic dipole is minus the formation energy's slope in the strain, with the atoms' chemical potentials fixed. The relaxation volume is that energy's slope in the pressure, where 1 Å³ is 6.24 meV/GPa. It's the crystal's change of volume at a fixed number of sites. An atom's listed neighbours are only its nearest, and may leave out bonds that are over about a tenth longer. So these volumes and the series leave out the new site that a vacancy's atom may take elsewhere, which its formation volume and enthalpy would include. A charged defect's values depend on where its electrons go, and have the Fermi level tied to the valence band's top unless they name the conduction band. Where a strain splits either edge, dipoles and slopes take its mean, while the series takes the highest valence state and the lowest conduction one. Under biaxial strain the crystal is a film on the named plane with a free face, and under uniaxial stress a bar along the named direction with free sides, both by linear elasticity. Slopes are for the printed orientation under each equivalent plane or direction. The series takes at each sign the one that lowers the energy most, as if the defect could turn. Each charge is oriented and turned by itself, so the difference of two charges' printed slopes needn't be a level's.", "notes": ["By the search it can also take the charge -2, at which it wasn't strained."], "host_crystal": {"space_group": "F-43m", "a_b_c_Å": {"HSE06": [5.425, 5.425, 5.425], "DD-r²SCAN": [5.393, 5.393, 5.393], "r²SCAN": [5.39, 5.39, 5.39]}, "volume_per_atom_Å3": {"HSE06": 19.96, "DD-r²SCAN": 19.61, "r²SCAN": 19.58}, "bulk_modulus_GPa": {"HSE06": 75, "DD-r²SCAN": 80, "r²SCAN": 79}, "elastic_constants_in_HSE06_GPa": {"C11": 103, "C12": 61, "C44": 48}, "band_gap_eV": {"HSE06": 3.28, "DD-r²SCAN": 3.93, "r²SCAN": 2.71}, "gap_under_pressure_meV_per_GPa": {"HSE06": 63.2, "DD-r²SCAN": 61.6, "r²SCAN": 58.5, "G₀W₀": 63.8}, "dipole_to_add_per_unit_charge_for_the_conduction_band_in_HSE06_eV": [4.7, 4.7, 4.7, 0.0, 0.0, 0.0]}, "states": [{"charge": 2, "net_spin_μB": 0, "structure_in_HSE06": {"point_group_within_0.04_Å": "-43m", "in_words": "A site of S, which in the perfect crystal has 4 neighbours at a mean 2.35 Å, is empty, with 4 Zn at 2.96 Å from its middle. The host's other largest moves are Zn by 0.60 Å, Zn by 0.60 Å, Zn by 0.60 Å and Zn by 0.60 Å.", "nearest_atoms_Å": ["Zn 1.71 1.71 -1.71", "Zn 1.71 -1.71 1.71", "Zn -1.71 -1.71 -1.71", "Zn -1.71 1.71 1.71"]}, "elastic_dipole_eV": {"HSE06": [10.2, 10.2, 10.2, 0.0, 0.0, 0.0], "DD-r²SCAN": [10.5, 10.5, 10.5, 0.0, 0.0, 0.0], "r²SCAN": [10.5, 10.5, 10.5, 0.0, 0.0, 0.0]}, "relaxation_volume_Å3": {"HSE06": 21.7, "DD-r²SCAN": 21.0, "r²SCAN": 21.3}, "relaxation_volume_with_the_Fermi_level_at_the_conduction_band_Å3": {"HSE06": 42.0, "DD-r²SCAN": 40.7, "r²SCAN": 40.0}, "slopes_of_the_formation_energy": {"meV_per_%_of_biaxial_strain": {"(0 0 1), (0 1 0), (1 0 0)": {"HSE06": -84, "DD-r²SCAN": -84, "r²SCAN": -84}}, "meV_per_%_of_strain_under_uniaxial_stress": {"[1 1 0], [1 -1 0], [1 0 -1], [0 1 1], [0 1 -1], [1 0 1]": {"HSE06": -43, "DD-r²SCAN": -43, "r²SCAN": -43}}}}, {"charge": 0, "net_spin_μB": 0, "structure_in_HSE06": {"point_group_within_0.04_Å": "3m", "in_words": "A site of S, which in the perfect crystal has 4 neighbours at a mean 2.35 Å, is empty, with 3 Zn at 1.89 Å and 1 Zn at 2.70 Å from its middle. The host's other largest moves are Zn by 0.47 Å, Zn by 0.47 Å, Zn by 0.47 Å and Zn by 0.35 Å.", "nearest_atoms_Å": ["Zn -1.14 0.99 1.14", "Zn -1.14 -1.14 -0.99", "Zn 0.99 -1.14 1.14", "Zn 1.56 1.56 -1.56"]}, "elastic_dipole_eV": {"HSE06": [-8.6, -8.6, -8.6, -2.1, -2.1, 2.1], "DD-r²SCAN": [-9.5, -9.5, -9.5, -2.1, -2.1, 2.1], "r²SCAN": [-9.6, -9.6, -9.6, -2.2, -2.2, 2.2]}, "relaxation_volume_Å3": {"HSE06": -18.3, "DD-r²SCAN": -18.9, "r²SCAN": -19.6}, "slopes_of_the_formation_energy": {"meV_per_%_of_biaxial_strain": {"(0 0 1), (0 1 0), (1 0 0)": {"HSE06": 70, "DD-r²SCAN": 76, "r²SCAN": 77}}, "meV_per_%_of_strain_under_uniaxial_stress": {"[1 1 0], [1 0 -1], [0 1 -1]": {"HSE06": 16, "DD-r²SCAN": 18, "r²SCAN": 18}, "[1 -1 0], [0 1 1], [1 0 1]": {"HSE06": 56, "DD-r²SCAN": 60, "r²SCAN": 61}}}}, {"charge": -1, "net_spin_μB": 1, "structure_in_HSE06": {"point_group_within_0.04_Å": "-42m", "in_words": "A site of S, which in the perfect crystal has 4 neighbours at a mean 2.35 Å, is empty, with 4 Zn at 1.90 Å from its middle. The host's other largest moves are Zn by 0.55 Å, Zn by 0.54 Å, Zn by 0.54 Å and Zn by 0.54 Å. The largest moments, in μB, are 0.15 on Zn, 0.15 on Zn, 0.15 on Zn and 0.15 on Zn.", "nearest_atoms_Å": ["Zn -0.97 -0.97 -1.31", "Zn -0.97 0.97 1.31", "Zn 0.97 -0.97 1.32", "Zn 0.97 0.97 -1.32"]}, "elastic_dipole_eV": {"HSE06": [-12.4, -12.4, -7.5, 0.0, 0.0, 0.0], "DD-r²SCAN": [-13.6, -13.6, -8.4, 0.0, 0.0, 0.0], "r²SCAN": [-13.8, -13.8, -8.8, 0.0, 0.0, 0.0]}, "relaxation_volume_Å3": {"HSE06": -23.0, "DD-r²SCAN": -23.7, "r²SCAN": -24.7}, "relaxation_volume_with_the_Fermi_level_at_the_conduction_band_Å3": {"HSE06": -33.2, "DD-r²SCAN": -33.6, "r²SCAN": -34.1}, "slopes_of_the_formation_energy": {"meV_per_%_of_biaxial_strain": {"(0 0 1)": {"HSE06": 161, "DD-r²SCAN": 172, "r²SCAN": 172}, "(0 1 0), (1 0 0)": {"HSE06": 53, "DD-r²SCAN": 56, "r²SCAN": 61}}, "meV_per_%_of_strain_under_uniaxial_stress": {"[1 1 0], [1 -1 0]": {"HSE06": 82, "DD-r²SCAN": 88, "r²SCAN": 88}, "[1 0 -1], [0 1 1], [0 1 -1], [1 0 1]": {"HSE06": 27, "DD-r²SCAN": 29, "r²SCAN": 31}}}}], "levels": [{"transition": "(+2/0)", "above_the_valence_band_eV": {"HSE06": 1.81, "DD-r²SCAN": 1.93, "r²SCAN": 1.17}, "growth_of_its_distance_from_the_valence_band_meV_per_GPa": {"HSE06": -125, "DD-r²SCAN": -125, "r²SCAN": -128}, "growth_of_its_distance_from_the_conduction_band_meV_per_GPa": {"HSE06": 188, "DD-r²SCAN": 186, "r²SCAN": 186}}, {"transition": "(0/-1)", "above_the_valence_band_eV": {"HSE06": 3.15, "DD-r²SCAN": 3.31, "r²SCAN": 2.51}, "growth_of_its_distance_from_the_valence_band_meV_per_GPa": {"HSE06": -30, "DD-r²SCAN": -30, "r²SCAN": -32}, "growth_of_its_distance_from_the_conduction_band_meV_per_GPa": {"HSE06": 93, "DD-r²SCAN": 92, "r²SCAN": 90}}], "agreement_of_the_methods": "Each of the defect's volumes and slopes has 3 methods. Of the 18 that aren't close to zero, they agree on every sign, and their range is a median 7% of the largest size. They agree on the order of the charges' volumes.", "series_in_HSE06": {"hydrostatic_pressure": {"volume_change_%": [-1.5, 0.0, 1.5], "pressure_GPa": [1.16, 0.0, -1.09], "band_gap_eV": [3.355, 3.284, 3.213], "charge_+2": {"change_in_formation_energy_meV": [152, 0, -153], "the_same_at_the_conduction_band_meV": [294, 0, -295], "mean_distance_from_an_empty_site_of_S_to_its_neighbours_Å": [2.926, 2.955, 2.984]}, "charge_0": {"change_in_formation_energy_meV": [-138, 0, 119], "mean_distance_from_an_empty_site_of_S_to_its_neighbours_Å": [2.053, 2.093, 2.132]}, "charge_-1": {"change_in_formation_energy_meV": [-172, 0, 152], "mean_distance_from_an_empty_site_of_S_to_its_neighbours_Å": [1.875, 1.901, 1.928]}, "(+2/0)_above_the_valence_band_eV": [1.664, 1.81, 1.946], "(0/-1)_above_the_valence_band_eV": [3.113, 3.148, 3.18]}, "biaxial_strain_on_(0 0 1)_unless_another_is_named": {"strain_%": [-2.0, -1.0, 0.0, 1.0, 2.0], "stress_GPa": [-1.97, -0.95, 0.0, 0.9, 1.75], "volume_change_per_unit_strain": 0.82, "band_gap_eV": [3.3, 3.295, 3.284, 3.194, 3.108], "rise_of_the_valence_top_beyond_its_mean_slope_meV": [58, 27, 0, 50, 95], "what_spin–orbit_coupling_would_add_to_that_rise_meV": [-1, -1, 0, -14, -19], "charge_+2": {"change_in_formation_energy_meV": [258, 133, 0, 11, 1], "the_same_at_the_conduction_band_meV": [290, 155, 0, -169, -351], "mean_distance_from_an_empty_site_of_S_to_its_neighbours_Å": [2.924, 2.939, 2.955, 2.971, 2.988]}, "charge_0": {"change_in_formation_energy_meV": [-163, -76, 0, 65, 120], "mean_distance_from_an_empty_site_of_S_to_its_neighbours_Å": [2.051, 2.073, 2.093, 2.115, 2.138]}, "charge_-1": {"plane": ["(0 0 1)", "(0 0 1)", null, "(0 1 0)", "(0 1 0)"], "change_in_formation_energy_meV": [-409, -196, 0, 0, -1], "mean_distance_from_an_empty_site_of_S_to_its_neighbours_Å": [1.883, 1.893, 1.901, 1.919, 1.937]}, "(+2/0)_above_the_valence_band_eV": [1.599, 1.705, 1.81, 1.837, 1.869], "(0/-1)_above_the_valence_band_eV": [2.901, 3.027, 3.148, 3.082, 3.027]}, "uniaxial_stress_along_[1 1 0]_unless_another_is_named": {"strain_%": [-1.0, 0.0, 1.0], "stress_GPa": [-0.96, 0.0, 0.93], "volume_change_per_unit_strain": 0.42, "band_gap_eV": [3.26, 3.284, 3.237], "rise_of_the_valence_top_beyond_its_mean_slope_meV": [42, 0, 25], "what_spin–orbit_coupling_would_add_to_that_rise_meV": [-13, 0, -5], "charge_+2": {"change_in_formation_energy_meV": [124, 0, 6], "the_same_at_the_conduction_band_meV": [76, 0, -88], "mean_distance_from_an_empty_site_of_S_to_its_neighbours_Å": [2.947, 2.955, 2.964]}, "charge_0": {"direction": ["[1 -1 0]", null, "[1 1 0]"], "change_in_formation_energy_meV": [-58, 0, 12], "mean_distance_from_an_empty_site_of_S_to_its_neighbours_Å": [2.089, 2.093, 2.11]}, "charge_-1": {"direction": ["[1 1 0]", null, "[1 0 -1]"], "change_in_formation_energy_meV": [-127, 0, -5], "mean_distance_from_an_empty_site_of_S_to_its_neighbours_Å": [1.895, 1.901, 1.91]}, "(+2/0)_above_the_valence_band_eV": [1.718, 1.81, 1.813], "(0/-1)_above_the_valence_band_eV": [3.079, 3.148, 3.131]}}, "run_times": ["r²SCAN relaxation and search for lower states of the perfect supercell, in the DFT code (256 atoms): 191 s on 32 vCPUs (AMD EPYC).", "r²SCAN relaxation, in the DFT code, 9 runs (255 atoms): 113 to 615 s each on 16 vCPUs (AMD EPYC, Intel Xeon).", "HSE06 relaxation and search for lower states of the perfect supercell, in the DFT code (256 atoms): 50 s on one H200.", "HSE06 relaxation and search for lower states, in the DFT code, 3 runs (255 atoms): 53 to 72 s each on one H200.", "HSE06 relaxations and searches for lower states under strain of the perfect supercell, in the DFT code, 6 runs (256 atoms): 87 to 180 s each on one H200.", "HSE06 relaxations and searches for lower states under strain, in the DFT code, 3 runs (255 atoms): 353 to 414 s each on one H200.", "DD-r²SCAN relaxation and search for lower states of the perfect supercell, in the DFT code (256 atoms): 86 s on one H200.", "DD-r²SCAN relaxation and search for lower states, in the DFT code, 3 runs (255 atoms): 84 to 109 s each on one H200.", "r²SCAN relaxation and search for lower states, in the DFT code, 3 runs (255 atoms): 213 to 453 s each on 32 vCPUs (AMD EPYC)."]}